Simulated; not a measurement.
{"series": "Adsorption of the compounds MCl4 on Si₀.₅Ge₀.₅(100), with OH on each dimer's Si and H on its Ge, on alternate sides of the row", "what_changes": "the central atom M", "about": "These values are gathered from the members' own records, and the series may have further members that aren't given here. A pair of members is compared in the methods that have both. The methods disagree on it if two put it in opposite orders, each by more than any stated margin, and it's otherwise too close to tell if one is within that margin. Signs are counted likewise. A percentage is null where the mean size is within the margin. Agreement between methods doesn't show that they're right.", "quantities": [{"quantity": "adsorption energy, in eV", "methods_and_checks": ["Plane-wave PAW DFT, with one adsorbate in a periodic slab's cell. A learned potential proposed the poses, r²SCAN+rVV10 relaxed the best, and the other functionals took its lowest structure, which they relaxed again on metals and left as it was elsewhere, so another form may be lower in them. Each value is for the lowest structure found in which the adsorbate stays whole, counted from the clean slab and the free adsorbate, and is negative for binding. A member that reacted in every start, or in effect in its lowest structure, is missing. Reactions weren't searched for and no barrier was calculated, so a member with no remark on a lower product may be only metastable too. Members can also differ in their cell, as each one's coverage shows, and unlike surfaces in their slab's thickness and in how fully they're ended."], "members": [{"member": "SiCl4", "note": "0.8 per nm²; hydrogen-bonded; its class is unchecked against measurements", "r²SCAN+rVV10": -0.36, "rev-vdW-DF2": -0.33, "RPBE-D3": -0.37, "HSE06-D3": -0.46, "ωB97M-V": -0.4}, {"member": "TiCl4", "note": "0.8 per nm²; Ti bonded to the surface's O at 2.18 Å, hydrogen-bonded; its class is unchecked against measurements", "r²SCAN+rVV10": -0.89, "rev-vdW-DF2": -0.76, "RPBE-D3": -0.74, "HSE06-D3": -1.02, "ωB97M-V": -0.96}, {"member": "ZrCl4", "note": "0.8 per nm²; Zr bonded to the surface's O at 2.29 Å, hydrogen-bonded; its class is unchecked against measurements", "r²SCAN+rVV10": -1.21, "rev-vdW-DF2": -1.06, "RPBE-D3": -1.01, "HSE06-D3": -1.36, "ωB97M-V": -1.35}, {"member": "HfCl4", "note": "0.8 per nm²; Hf bonded to the surface's O at 2.26 Å, hydrogen-bonded; its class is unchecked against measurements", "r²SCAN+rVV10": -1.21, "rev-vdW-DF2": -1.05, "RPBE-D3": -1.0, "HSE06-D3": -1.36, "ωB97M-V": -1.36}], "agreement": {"margin": 0.05, "all methods": {"on_each_member's_sign": {"agree": 4, "disagree": 0}, "on_each_pair's_order": {"agree": 5, "disagree": 0, "too_close_to_tell": 1}}, "rev-vdW-DF2 against r²SCAN+rVV10": {"on_each_member's_sign": {"agree": 4, "disagree": 0}, "on_each_pair's_order": {"agree": 5, "disagree": 0, "too_close_to_tell": 1}, "mean_difference": 0.117, "mean_absolute_difference_as_percent_of_the_mean_size": 12.8, "mean_absolute_difference_in_changes_between_members_as_percent_of_their_mean_size": 14.3}, "RPBE-D3 against r²SCAN+rVV10": {"on_each_member's_sign": {"agree": 4, "disagree": 0}, "on_each_pair's_order": {"agree": 5, "disagree": 0, "too_close_to_tell": 1}, "mean_difference": 0.137, "mean_absolute_difference_as_percent_of_the_mean_size": 15.5, "mean_absolute_difference_in_changes_between_members_as_percent_of_their_mean_size": 24.7}, "HSE06-D3 against r²SCAN+rVV10": {"on_each_member's_sign": {"agree": 4, "disagree": 0}, "on_each_pair's_order": {"agree": 5, "disagree": 0, "too_close_to_tell": 1}, "mean_difference": -0.133, "mean_absolute_difference_as_percent_of_the_mean_size": 14.4, "mean_absolute_difference_in_changes_between_members_as_percent_of_their_mean_size": 5.9}, "ωB97M-V against r²SCAN+rVV10": {"on_each_member's_sign": {"agree": 4, "disagree": 0}, "on_each_pair's_order": {"agree": 5, "disagree": 0, "too_close_to_tell": 1}, "mean_difference": -0.1, "mean_absolute_difference_as_percent_of_the_mean_size": 10.9, "mean_absolute_difference_in_changes_between_members_as_percent_of_their_mean_size": 13.9}}}]}